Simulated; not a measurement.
{"formula": "AgRhF4", "space_group": "P2_1/c", "property": "Seebeck coefficient against doping and temperature", "of": {"carriers": "holes"}, "method": {"name": "Boltzmann equation at a constant relaxation time, on r²SCAN's bands with spin–orbit coupling", "program": "The DFT code and BoltzTraP2 26.3.1", "known_error": "In our tests on 18 doped crystals with gaps under 1 eV in r²SCAN, it missed 76 measured coefficients by 24 μV/K in the median, and nine in ten by under 100."}, "notes": ["BoltzTraP2 interpolated the bands from 224 k-points that symmetry leaves distinct, and misses further points near the edges by about 1 meV.", "Each mass is that of one parabolic band with as many holes and the same conductivity or Seebeck coefficient. Those are of the holes alone, and count the undoped crystal's own among them.", "The values without an axis are for grains of all orientations side by side. In so low a symmetry the axes are the conductivity's principal ones, which are found anew at each doping and temperature.", "While one sign of carrier conducts, the coefficient depends on how the relaxation time changes with energy, and not on its length. The second set of values has scattering in proportion to the density of states, which in doped crystals missed measurements by more, nearly always falling short, and sometimes had the wrong sign.", "The highest power factor is sought among the dopings of 10¹⁷ to 10²¹ per cm³ that give the coefficient the carriers' own sign, and leave the Fermi level within 0.5 eV of the gap.", "Doping only moves the Fermi level in the static crystal's bands, which is crude at 10²¹ per cm³. Phonon drag and polarons are left out, and whether the crystal can be so doped or so heated isn't calculated.", "The remaining notes are on the crystal's structure and ground state.", "r²SCAN puts Cu's and Ag's filled d levels too high, so such a compound's gap is typically 1 to 2 eV too narrow, and can close."], "caution": "Some of these results are doubtful; see the notes after them.", "values": {"net_doping_per_cm3": [1e+18, 1e+19, 1e+20, 1e+21], "seebeck_coefficient_microvolt_per_K": {"300 K": [630, 432, 239, 84], "600 K": [688, 520, 324, 142], "900 K": [116, 421, 365, 175]}, "seebeck_coefficient_with_scattering_by_density_of_states_microvolt_per_K": {"300 K": [576, 379, 191, 50], "600 K": [646, 466, 271, 94], "900 K": [186, 410, 315, 126]}, "seebeck_coefficient_by_axis_microvolt_per_K": {"best conducting": {"300 K": [630, 432, 240, 85], "600 K": [710, 520, 323, 139], "900 K": [311, 516, 363, 170]}, "second": {"300 K": [630, 432, 240, 85], "600 K": [662, 523, 328, 147], "900 K": [-114, 317, 372, 185]}, "third": {"300 K": [628, 430, 238, 84], "600 K": [645, 519, 324, 142], "900 K": [71, 282, 364, 178]}}, "conductivity_over_relaxation_time_1e18_per_ohm_m_s": {"300 K": [0.011, 0.11, 1.1, 10], "600 K": [0.011, 0.1, 1.0, 9.5], "900 K": [0.069, 0.11, 0.87, 8.0]}, "conductivity_over_relaxation_time_by_axis_1e18_per_ohm_m_s": {"best conducting": {"300 K": [0.02, 0.2, 2.0, 19], "600 K": [0.019, 0.19, 1.9, 17], "900 K": [0.092, 0.19, 1.6, 14]}, "second": {"300 K": [0.0077, 0.077, 0.76, 7.1], "600 K": [0.0075, 0.071, 0.71, 6.6], "900 K": [0.069, 0.089, 0.62, 5.8]}, "third": {"300 K": [0.0053, 0.053, 0.53, 4.8], "600 K": [0.0052, 0.048, 0.48, 4.4], "900 K": [0.046, 0.061, 0.41, 3.8]}}, "undoped_seebeck_coefficient_microvolt_per_K": {"600 K": 139, "900 K": 52}, "undoped_seebeck_coefficient_with_scattering_by_density_of_states_microvolt_per_K": {"600 K": 304, "900 K": 132}, "undoped_seebeck_coefficient_by_axis_microvolt_per_K": {"best conducting": {"600 K": 424, "900 K": 202}, "second": {"600 K": -182, "900 K": -179}, "third": {"600 K": 57, "900 K": 119}}, "undoped_conductivity_over_relaxation_time_1e18_per_ohm_m_s": {"600 K": 0.0027, "900 K": 0.068}, "undoped_conductivity_over_relaxation_time_by_axis_1e18_per_ohm_m_s": {"best conducting": {"600 K": 0.0036, "900 K": 0.087}, "second": {"600 K": 0.0027, "900 K": 0.07}, "third": {"600 K": 0.0019, "900 K": 0.045}}, "undoped_carriers_of_each_sign_per_cm3": {"600 K": 1.6e+17, "900 K": 4.3e+18}, "fermi_level_below_the_valence_band_top_eV": {"300 K": [-0.12, -0.06, 0.0, 0.12], "600 K": [-0.3, -0.19, -0.06, 0.09], "900 K": [-0.39, -0.32, -0.15, 0.05]}, "conductivity_mass_in_electron_masses": {"300 K": [2.5, 2.5, 2.5, 2.7], "600 K": [2.7, 2.8, 2.8, 3.0], "900 K": [3.2, 3.2, 3.2, 3.5]}, "seebeck_mass_in_electron_masses": {"300 K": [2.9, 2.9, 2.9, 3.0], "600 K": [2.9, 2.9, 2.9, 2.8], "900 K": [2.7, 2.7, 2.7, 2.6]}, "highest_power_factor_over_relaxation_time_1e10_W_per_m_K2_s": {"300 K": 8.1, "600 K": 19, "900 K": 24}, "doping_at_that_power_factor_per_cm3": {"300 K": 4e+20, "600 K": 8e+20, "900 K": 1e+21}, "seebeck_coefficient_at_that_power_factor_microvolt_per_K": {"300 K": 137, "600 K": 158, "900 K": 178}, "gap_of_these_bands_eV": 0.83}, "structure": {"cell": {"a": 6.086, "b": 4.974, "c": 5.222, "beta": 95.63}, "sites": [["Ag", "2a", 0, 0, 0], ["Rh", "2d", 0.5, 0, 0.5], ["F", "4e", 0.1963, 0.1244, 0.4009], ["F", "4e", 0.3928, 0.6674, 0.3118]], "relaxed_in": "r²SCAN", "starting_structure": "a guess, made by putting other elements into another crystal's structure, and relaxing or resizing it with learned potentials"}, "ground_state": {"method": "r²SCAN", "program": "dft", "energy_above_hull_meV_per_atom": 4, "magnetic_order": "none"}, "notes_on_the_results": {"notes": ["The undoped crystal's own electrons and holes change the coefficient by 10 μV/K or more up to 10¹⁸ per cm³ at 600 K and up to 10¹⁹ at 900 K, and the second set's often at heavier doping and lower temperature too. Those values hang on the gap, and on giving electrons and holes the same relaxation time. r²SCAN usually makes a gap too narrow. HSE06 gives these bands a gap of 2.27 eV.", "The bands have a gap of 0.83 eV, against a gap of 0.84 eV without spin–orbit coupling.", "Within 0.3 eV of their top, the valence bands have maxima at Γ (one valley).", "The undoped values hang on the gap, and the coefficient above all on the assumption that electrons and holes have the same relaxation time. At 300 K the gap is too wide for the sums to give them."]}, "run_times": {"this_property": ["r²SCAN+SOC single point with band energies, 2 runs (12 atoms, 120 k-points): 28 s (bands at 73 k-points) and 47 s (bands at 191 k-points) on 16 vCPUs (Intel Xeon).", "BoltzTraP2, band interpolation and Boltzmann transport (12 atoms, 11 bands, 224 irreducible k-points): 4 s on 4 vCPUs (AMD EPYC).", "BoltzTraP2, band interpolation and search for valleys (12 atoms, 11 bands, 224 irreducible k-points): 2 s on 4 vCPUs (AMD EPYC).", "Together these used 20 vCPU-minutes."]}}